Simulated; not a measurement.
{"formula": "Nb12Sn3As", "space_group": "Pmmm", "property": "plasma frequency and Fermi velocity", "method": {"name": "r²SCAN", "program": "The DFT code and BoltzTraP2 26.3.1", "known_error": "In our tests on 28 metals, its plasma frequencies missed the measured ones by 13% in the median and were mostly too high, most of all in the magnets Fe and FeSn, at 1.7 and 2.6 times the measured."}, "notes": ["BoltzTraP2 interpolated the bands from 2197 irreducible k-points. The sums over the Fermi surface are at 300 K, without spin–orbit coupling. The plasma frequency is Drude's, unscreened. All electrons are taken to have one mean free path λ, which isn't calculated. Correlations that make electrons heavier are left out."], "structure": {"cell": {"a": 5.262, "b": 5.244, "c": 10.556}, "sites": [["Nb", "2m", 0, 0.2474, 0], ["Nb", "2n", 0, 0.2556, 0.5], ["Nb", "2s", 0.5, 0, 0.1264], ["Nb", "2s", 0.5, 0, 0.3787], ["Nb", "4x", 0.2566, 0.5, 0.2579], ["Sn", "1f", 0.5, 0.5, 0], ["Sn", "2q", 0, 0, 0.2502], ["As", "1h", 0.5, 0.5, 0.5]], "relaxed_in": "r²SCAN", "starting_structure": "a guess, made by putting other elements into a known structure and scaling its cell"}, "values": {"plasma_frequency_eV": 2.75, "rms_fermi_velocity_1e5_m_per_s": 2.1, "resistivity_times_mean_free_path_1e-16_ohm_m2": 15.6, "lowest_plasma_frequency_eV": 2.7, "highest_plasma_frequency_eV": 2.82, "resistivity_times_mean_free_path_along_best_axis_1e-16_ohm_m2": 15.3, "resistivity_times_mean_free_path_along_worst_axis_1e-16_ohm_m2": 16.0}, "ground_state": {"method": "r²SCAN", "program": "dft", "energy_above_hull_meV_per_atom": 26, "magnetic_order": "none"}, "notes_on_the_results": {"notes": ["The plasma frequency is 2.82 eV along b, 2.73 along a and 2.70 along c, with a root mean square of 2.75. On their own k-mesh, these sums have 1.20 states per eV and atom at the Fermi level.", "The resistivity times λ is 15.3 × 10⁻¹⁶ Ω m² along b, 15.7 along c and 16.0 along a, with a harmonic mean of 15.6."]}, "run_times": {"this_property": ["r²SCAN single point with band energies, 11 runs (16 atoms, 168 k-points): from 12 s (bands at 132 k-points) to 97 s (bands at 320 k-points) on 16 vCPUs, summing to 8.5 min.", "BoltzTraP2, band interpolation and Boltzmann transport, 5 runs (16 atoms): from 3 s (16 bands, 60 irreducible k-points) to 27 s (17 bands, 2,197 irreducible k-points) on 4 vCPUs (AMD EPYC), summing to 42 s.", "Together these used 2.3 vCPU-hours."]}}